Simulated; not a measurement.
{"material": "amorphous Al₄₃Si₂₉Ta₂₈ oxide", "family": "silicate, aluminate and oxynitride glasses", "design": {"Al": 43, "Mg": 0, "Sr": 0, "La": 0, "Y": 0, "Sc": 0, "Ta": 28, "Ti": 0, "nitrogen": 0}, "nominal_atomic_percent": {"Al": 14.7, "Si": 9.91, "Ta": 9.57, "O": 65.81}, "method": "One small cell of this glass, which a learned potential quenched from the melt. r²SCAN in the DFT code relaxed the atoms without spin, in a cell whose volume the potential had set, and HSE06 was run on the result. A gap lies between a cell's highest filled and lowest empty levels at Γ, so tail and defect states count. The formation energy is from the elements' crystals and O₂ and N₂ molecules, with no correction. The quench is many orders of magnitude faster than any real melt's, and the glass has no hydrogen or pores, so a deposited film may be denser or lighter. This composition may crystallise or unmix when it is really melted.", "check_against_measurements": "None of these values has been checked against measurements.", "atoms_in_the_cell": {"Al": 12, "O": 54, "Si": 8, "Ta": 8}, "shows_crystalline_order": false, "formation_energy_ev_per_atom": -2.982, "r2scan_gap_ev": 3.323, "hse06_gap_ev": 4.477, "relaxation": {"converged": true, "steps": 7, "energy_change_ev": -0.265, "largest_force_left_ev_per_angstrom": 0.035}, "structure_from_the_learned_potential": {"cubic_cell_side_angstrom": 10.558, "positions_angstrom": {"Al": [[4.257, 2.107, 9.229], [5.616, 7.105, 4.456], [9.669, 6.74, 1.461], [7.704, 3.29, 4.499], [1.253, 0.813, 9.097], [5.334, 10.202, 0.829], [6.823, 5.642, 2.229], [7.635, 8.873, 2.735], [2.912, 0.789, 1.2], [1.344, 3.392, 8.571], [3.889, 6.11, 2.358], [3.622, 6.801, 8.084]], "O": [[7.18, 9.716, 4.185], [1.998, 7.335, 8.611], [4.868, 7.936, 7.803], [2.482, 2.482, 1.53], [1.548, 0.091, 0.127], [6.471, 2.972, 5.672], [0.791, 1.394, 4.934], [9.234, 8.307, 2.133], [4.867, 8.754, 4.738], [8.794, 4.038, 9.673], [1.757, 6.174, 4.855], [5.15, 0.746, 5.268], [5.248, 5.534, 1.291], [9.592, 9.982, 0.179], [10.108, 6.451, 10.296], [8.718, 1.887, 4.341], [7.121, 10.094, 1.374], [7.214, 4.283, 3.157], [8.085, 6.025, 1.041], [6.42, 5.436, 9.49], [4.252, 10.334, 2.245], [6.69, 7.311, 2.973], [0.057, 2.233, 9.307], [3.568, 5.625, 6.817], [1.355, 4.679, 9.716], [2.502, 2.097, 8.909], [5.294, 8.928, 10.226], [9.854, 7.097, 4.92], [7.638, 7.705, 9.055], [8.461, 1.726, 0.343], [1.11, 0.15, 7.508], [1.91, 10.471, 2.482], [2.48, 5.465, 1.45], [4.349, 0.917, 0.027], [6.544, 9.661, 6.794], [4.663, 3.572, 10.052], [9.904, 0.148, 2.844], [10.026, 10.086, 5.438], [3.82, 6.078, 9.734], [6.852, 6.734, 5.662], [2.314, 9.79, 5.282], [4.534, 5.829, 3.948], [10.361, 3.384, 1.197], [1.099, 7.935, 0.859], [4.985, 1.931, 7.671], [3.545, 7.797, 2.532], [0.119, 5.937, 2.686], [8.994, 5.977, 7.731], [3.835, 3.064, 5.536], [1.402, 3.915, 6.913], [8.788, 4.427, 5.353], [1.798, 3.866, 3.842], [7.271, 10.489, 9.372], [1.148, 8.329, 3.405]], "Si": [[8.145, 0.143, 0.147], [9.539, 2.838, 10.441], [5.141, 2.198, 6.082], [0.626, 6.886, 3.971], [9.876, 0.809, 4.347], [5.999, 9.918, 5.28], [1.003, 0.037, 5.903], [5.034, 5.093, 10.236]], "Ta": [[1.451, 3.913, 2.053], [8.284, 5.887, 9.55], [1.623, 6.488, 10.197], [2.604, 4.534, 5.638], [3.05, 9.274, 3.538], [6.288, 8.895, 8.599], [0.342, 9.592, 1.586], [8.589, 6.117, 5.921]]}}, "structure_relaxed_by_dft": {"cubic_cell_side_angstrom": 10.558, "positions_angstrom": {"Al": [[4.253, 2.127, 9.209], [5.634, 7.087, 4.474], [9.666, 6.784, 1.448], [7.683, 3.294, 4.469], [1.243, 0.813, 9.1], [5.351, 10.192, 0.786], [6.842, 5.652, 2.21], [7.617, 8.887, 2.745], [2.959, 0.779, 1.199], [1.323, 3.4, 8.577], [3.889, 6.087, 2.422], [3.611, 6.808, 8.079]], "O": [[7.162, 9.75, 4.175], [1.972, 7.313, 8.632], [4.922, 7.855, 7.804], [2.519, 2.478, 1.507], [1.561, 0.122, 0.144], [6.419, 2.995, 5.619], [0.776, 1.42, 4.985], [9.24, 8.346, 2.162], [4.86, 8.742, 4.723], [8.794, 4.038, 9.771], [1.758, 6.187, 4.82], [5.125, 0.748, 5.25], [5.235, 5.537, 1.313], [9.621, 9.981, 0.185], [10.122, 6.438, 10.297], [8.691, 1.871, 4.345], [7.129, 10.073, 1.357], [7.239, 4.286, 3.11], [8.074, 6.102, 1.017], [6.42, 5.429, 9.542], [4.278, 10.321, 2.218], [6.687, 7.317, 2.976], [0.046, 2.234, 9.317], [3.515, 5.607, 6.838], [1.361, 4.663, 9.758], [2.49, 2.103, 8.89], [5.287, 8.933, 10.171], [9.855, 7.099, 4.917], [7.666, 7.695, 9.01], [8.455, 1.701, 0.363], [1.1, 0.142, 7.512], [1.958, 10.458, 2.482], [2.504, 5.455, 1.467], [4.371, 0.931, 0.004], [6.52, 9.65, 6.768], [4.589, 3.621, 10.018], [9.993, 0.216, 2.838], [10.033, 10.085, 5.416], [3.797, 6.126, 9.755], [6.888, 6.707, 5.656], [2.293, 9.803, 5.258], [4.547, 5.803, 3.995], [10.357, 3.314, 1.253], [1.097, 7.956, 0.829], [5.013, 1.898, 7.673], [3.535, 7.781, 2.551], [0.112, 5.972, 2.659], [9.015, 5.872, 7.749], [3.785, 3.068, 5.624], [1.354, 3.937, 6.912], [8.773, 4.446, 5.325], [1.787, 3.861, 3.789], [7.297, 10.464, 9.367], [1.135, 8.367, 3.393]], "Si": [[8.161, 0.121, 0.135], [9.54, 2.81, 10.482], [5.128, 2.194, 6.085], [0.615, 6.9, 3.952], [9.881, 0.836, 4.375], [5.983, 9.93, 5.268], [0.992, 0.04, 5.907], [5.001, 5.116, 10.262]], "Ta": [[1.475, 3.882, 2.012], [8.282, 5.873, 9.532], [1.627, 6.478, 10.216], [2.58, 4.528, 5.646], [3.077, 9.263, 3.553], [6.311, 8.883, 8.561], [0.347, 9.615, 1.622], [8.614, 6.109, 5.932]]}}, "run_times": ["a learned potential's quench at 7 K/ps in LAMMPS, 4 melts to a run, 4 runs (398 to 403 atoms): 3,823 to 4,109 s each on 4 vCPUs (AMD EPYC).", "a learned potential's quench of 6 small cells in LAMMPS (82 atoms): 239 s on 4 vCPUs (AMD EPYC).", "r²SCAN relaxation, 6 runs (82 atoms): 24 to 97 s each on 16 vCPUs (AMD EPYC, Intel Xeon).", "r²SCAN single point, 6 runs (82 atoms): 6 to 18 s each on 16 vCPUs (AMD EPYC, Intel Xeon).", "HSE06 single point, 6 runs (82 atoms): 15 to 27 s each on 16 vCPUs (AMD EPYC, Intel Xeon)."]}